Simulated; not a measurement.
{"material": "Pbam Bi₂Al₄O₉(001) on Pnma Sr₂Si(001)", "family": "junctions of semiconductors and insulators", "design": {"substrate": "Sr2Si", "film": "Bi2Al4O9", "fit": 1}, "method": "One abrupt interface between two stoichiometric slabs in vacuum, at 0 K, with the film strained to the substrate. Indices are on the axes of each space group's standard setting. Each crystal was relaxed beforehand in r²SCAN+rVV10 in VASP. The learned potential PET-MAD ranked its faces and endings, and with D3 chose the arrangement, and but for magnetic metals and some other magnets set the film's thinning and inner displacements and each slab's far face, which DFT holds as they are. r²SCAN+rVV10 in our DFT code (PAW, 480 eV, dipole correction) relaxed up to 6 Å on each side of the interface, and the same atoms of each slab alone, for up to three pairs of endings. The values are those of the pair with the highest work of separation less the cost of its two cuts, which is the potential's less what the bare slabs gain in DFT. Band edges are those of the unstrained bulk crystals in HSE06, plus any spin–orbit shift from r²SCAN in VASP, lined up by the atoms' potentials in each slab's middle, and followed to the interface along any field there.", "check_against_measurements": {"summary": "The valence offsets were compared with published measurements on 103 pairs, whatever face was measured, and the conduction offsets on 40, many of them derived from measured gaps. They were 0.91 and 0.93 eV off (root mean square). Half of the valence offsets were within 0.38 eV, but 19 missed by over 1 eV, and the worst by 3.9 eV. Sorted afterwards, those with a face that is said to be made neutral by a partly filled plane, or with a warning of a field, did no better than predicting no change, and those with a gap of over 6 eV were about 1.2 eV off. The work and the dipole are unchecked. About a fifth of the library was added after this comparison: most of its magnets, ordered alloys and semimetals, every crystal of over 24 atoms, and those with Pr, Nd or a noble gas.", "properties": {"valence offset": {"bar": "missed, with a mean error in a change of 0.92 eV, against a bar of 0.35 and 1.76 for predicting no change", "least_change_taken_as_resolved": "0.95 eV"}, "conduction offset": {"bar": "missed, with a mean error in a change of 0.70 eV, against a bar of 0.35 and 1.42 for predicting no change", "least_change_taken_as_resolved": "0.95 eV"}}}, "warnings": ["Only those faces of Bi₂Al₄O₉ that have small cells were tried, so it may have one of lower energy.", "Nothing tests how far the two crystals would react in time, or whether this interface could be grown. Other faces, endings or oxygen contents can give very different values."], "caution": "Some of these results are doubtful; see the notes after them.", "substrate": {"formula": "Sr2Si", "space_group": "Pnma", "lattice_lengths_A": [8.091, 5.12, 9.56], "face": "(001)", "cells_in_the_ending": 1, "outer_planes_before_relaxing": "Sr, SrSi at 0.8 Å, SrSi at 2.5 Å", "on_the_relaxed_bare_face": "each element's outermost atom lies at a depth of 0.0 Å for Sr and 0.8 Å for Si", "hse06_gap_eV": 0.79, "r2scan_rvv10_gap_without_spin_orbit_coupling_eV": 0.59, "spin_orbit_coupling_included": true, "bare_ionisation_energy_eV": 2.73, "bare_electron_affinity_eV": 1.93}, "film": {"formula": "Bi2Al4O9", "space_group": "Pbam", "lattice_lengths_A": [7.695, 8.102, 5.677], "face": "(001)", "cells_in_the_ending": 1, "outer_planes_before_relaxing": "Bi₂O₂, Al₂O₄ at 1.4 Å, Al₄O₆ at 2.8 Å (the cut goes through a plane of Bi₄O₄, and leaves it partly filled, with Bi₂O₂)", "on_the_relaxed_bare_face": "each element's outermost atom lies at a depth of 0.0 Å for O, 0.1 Å for Bi and 1.6 Å for Al", "note": "The lattice lengths are the unstrained crystal's, and the bare levels the strained film's.", "hse06_gap_eV": 3.86, "r2scan_rvv10_gap_without_spin_orbit_coupling_eV": 3.17, "spin_orbit_coupling_included": true, "bare_ionisation_energy_eV": 5.93, "bare_electron_affinity_eV": 2.07}, "fit": "2 cells of Bi₂Al₄O₉(001) on 3 of Sr₂Si(001), with [010] along [100], in 124.3 Å² and 330 atoms; the film is strained by −0.1% and −0.2% in the plane and +0.3% along its normal", "values": {"valence_offset_eV": -2.98, "conduction_offset_eV": 0.09, "work_of_separation_J_per_m2": 0.97, "shortest_distance_across_A": 2.36, "interface_dipole_eV": 0.22, "alignment": "between types I and II, as the two conduction edges are nearly level"}, "standard_errors": {}, "definitions": {"valence_offset_eV": "The film's valence edge less the substrate's.", "conduction_offset_eV": "The film's conduction edge less the substrate's.", "work_of_separation_J_per_m2": "The energy to part the interface into two relaxed slabs, with the film still strained.", "shortest_distance_across_A": "The shortest distance between an atom of the substrate and one of the film.", "interface_dipole_eV": "How far joining raises the film's levels against the substrate's, from where a common vacuum level puts them."}, "search": ["the learned potential PET-MAD, with D3's dispersion, relaxed 32 placings, and has a work of separation of 1.07 J/m² for this one", "Sr₂Si ends, before relaxing and in one cell of its face, in Sr, SrSi at 0.8 Å, SrSi at 2.5 Å", "Bi₂Al₄O₉ ends, before relaxing and in one cell of its face, in Bi₂O₂, Al₂O₄ at 1.4 Å, Al₄O₆ at 2.8 Å (the cut goes through a plane of Bi₄O₄, and leaves it partly filled, with Bi₂O₂)"], "other_endings": [], "bonding": "shortest distance across 2.36 Å (O–Sr, the film's atom first); contacts within 1.17 times their covalent radii and 0.7 Å of both atoms' shortest: O–Sr 7.2 per nm² at 2.36–3.03 Å, Bi–Si 1.6 per nm² at 2.60–2.65 Å, Al–Sr 1.6 per nm² at 3.01–3.09 Å, Bi–Sr 0.8 per nm² at 3.65 Å", "structure": {"cell_A": [[0.0, 8.091, 0.0], [-15.361, 0.0, 0.0], [0.0, 0.0, 60.48]], "symbols": "Sr Si Sr Sr Si Sr Sr Si Sr Sr Si Sr Sr Si Sr Sr Si Sr Sr Si Sr Sr Si Sr Sr Si Sr Sr Si Sr Sr Si Sr Sr Si Sr Sr Si Sr Sr Si Sr Sr Si Sr Sr Si Sr Sr Si Sr Sr Si Sr Sr Si Sr Sr Si Sr Sr Si Sr Sr Si Sr Sr Si Sr Sr Si Sr Sr Si Sr Sr Si Sr Sr Si Sr Sr Si Sr Sr Si Sr Sr Si Sr Bi Bi O O O O O O Al Al Al Al Al Al O O O O O O Al Al O O O O Bi Bi Bi Bi O O O O O O O O Al Al Al Al Al Al O O O O O O Al Al O O O O Bi Bi Bi Bi O O O O O O O O Al Al Al Al Al Al O O O O O O Al Al O O O O Bi Bi Bi Bi O O O O O O O O Al Al Al Al Al Al O O O O O O Al Al O O O O Bi Bi O O Bi Bi O O O O O O Al Al Al Al Al Al O O O O O O Al Al O O O O Bi Bi Bi Bi O O O O O O O O Al Al Al Al Al Al O O O O O O Al Al O O O O Bi Bi Bi Bi O O O O O O O O Al Al Al Al Al Al O O O O O O Al Al O O O O Bi Bi Bi Bi O O O O O O O O Al Al Al Al Al Al O O O O O O Al Al O O O O Bi Bi O O", "substrate_atoms": 90, "positions_from_the_learned_potential_A": [[-6.4, 3.73, 6.85], [-8.96, 2.08, 7.63], [-8.97, 7.06, 7.48], [-6.4, 1.16, 9.22], [-6.41, 6.07, 9.27], [-8.96, 4.01, 10.06], [-8.96, 8.0, 11.51], [-6.4, 2.05, 12.22], [-6.4, 5.27, 12.46], [-8.96, 2.82, 13.95], [-8.96, 6.04, 14.18], [-6.4, 0.15, 14.88], [-6.4, 4.2, 16.3], [-8.96, 1.99, 17.0], [-8.96, 6.86, 17.24], [-6.4, 1.23, 18.73], [-6.4, 6.1, 18.96], [-8.96, 3.89, 19.66], [-8.96, 7.94, 21.08], [-6.4, 2.05, 21.78], [-6.4, 5.27, 22.02], [-8.96, 2.82, 23.51], [-8.96, 6.04, 23.74], [-6.28, 0.11, 24.52], [-6.41, 4.01, 25.91], [-8.95, 2.06, 26.68], [-8.88, 7.05, 26.74], [-6.14, 1.03, 28.59], [-6.46, 6.08, 28.27], [-8.84, 4.34, 28.93], [-1.28, 3.73, 6.85], [-3.84, 2.08, 7.63], [-3.85, 7.06, 7.48], [-1.28, 1.16, 9.22], [-1.29, 6.07, 9.27], [-3.84, 4.01, 10.06], [-3.84, 8.0, 11.51], [-1.28, 2.05, 12.22], [-1.28, 5.27, 12.46], [-3.84, 2.82, 13.95], [-3.84, 6.04, 14.18], [-1.28, 0.15, 14.88], [-1.28, 4.2, 16.3], [-3.84, 1.99, 17.0], [-3.84, 6.86, 17.24], [-1.28, 1.23, 18.73], [-1.28, 6.1, 18.96], [-3.84, 3.89, 19.66], [-3.84, 7.94, 21.08], [-1.28, 2.05, 21.78], [-1.28, 5.27, 22.02], [-3.84, 2.82, 23.51], [-3.84, 6.04, 23.74], [-1.46, 0.09, 24.58], [-1.23, 4.04, 25.88], [-3.93, 1.77, 26.37], [-3.93, 6.55, 26.83], [-1.84, 1.17, 28.56], [-1.13, 6.28, 28.02], [-5.16, 4.76, 31.13], [-11.52, 3.73, 6.85], [-14.08, 2.08, 7.63], [-14.09, 7.06, 7.48], [-11.52, 1.16, 9.22], [-11.53, 6.07, 9.27], [-14.08, 4.01, 10.06], [-14.08, 8.0, 11.51], [-11.52, 2.05, 12.22], [-11.52, 5.27, 12.46], [-14.08, 2.82, 13.95], [-14.08, 6.04, 14.18], [-11.52, 0.15, 14.88], [-11.52, 4.2, 16.3], [-14.08, 1.99, 17.0], [-14.08, 6.86, 17.24], [-11.52, 1.23, 18.73], [-11.52, 6.1, 18.96], [-14.08, 3.89, 19.66], [-14.08, 7.94, 21.08], [-11.52, 2.05, 21.78], [-11.52, 5.27, 22.02], [-14.08, 2.82, 23.51], [-14.08, 6.04, 23.74], [-11.42, 0.1, 24.43], [-11.58, 4.1, 25.88], [-14.13, 2.21, 26.8], [-14.02, 7.22, 26.68], [-11.45, 1.21, 28.64], [-11.56, 6.12, 28.2], [-14.22, 4.43, 29.17], [-6.31, 7.24, 53.51], [-4.5, 3.19, 53.51], [-6.28, 5.17, 53.63], [-4.54, 1.13, 53.63], [-6.2, 3.07, 52.21], [-0.24, 6.57, 52.24], [-4.61, 7.12, 52.21], [-2.89, 2.52, 52.24], [-14.76, 4.76, 52.07], [-3.73, 0.71, 52.07], [-6.27, 2.04, 50.74], [-0.81, 7.52, 50.85], [-2.32, 3.48, 50.85], [-4.54, 6.08, 50.74], [-15.12, 0.79, 50.61], [-3.38, 4.83, 50.62], [-6.15, 5.4, 50.67], [-0.64, 4.06, 50.94], [-2.49, 0.01, 50.94], [-4.66, 1.35, 50.67], [-15.01, 4.77, 49.41], [-3.48, 0.73, 49.41], [-0.67, 6.41, 49.44], [-6.4, 3.1, 49.33], [-2.46, 2.36, 49.44], [-4.41, 7.15, 49.33], [-6.03, 7.5, 47.96], [-0.93, 2.06, 47.95], [-2.19, 6.11, 47.95], [-4.78, 3.45, 47.95], [-6.23, 5.34, 47.95], [-0.74, 4.23, 47.95], [-2.39, 0.18, 47.95], [-4.58, 1.29, 47.95], [-6.34, 3.11, 46.52], [-0.62, 6.44, 46.52], [-4.47, 7.16, 46.52], [-2.51, 2.4, 46.53], [-15.0, 4.78, 46.47], [-3.49, 0.73, 46.47], [-6.18, 2.04, 45.1], [-0.79, 7.51, 45.1], [-2.34, 3.46, 45.11], [-4.63, 6.09, 45.11], [-15.01, 0.73, 45.1], [-3.48, 4.78, 45.11], [-6.27, 5.49, 45.1], [-0.7, 4.07, 45.11], [-2.43, 0.02, 45.11], [-4.54, 1.44, 45.11], [-15.01, 4.78, 43.74], [-3.48, 0.73, 43.74], [-0.63, 6.44, 43.69], [-6.34, 3.11, 43.69], [-2.5, 2.4, 43.69], [-4.47, 7.16, 43.7], [-6.03, 7.5, 42.26], [-0.93, 2.06, 42.26], [-2.19, 6.11, 42.26], [-4.78, 3.45, 42.26], [-6.23, 5.34, 42.26], [-0.74, 4.23, 42.26], [-2.39, 0.18, 42.26], [-4.58, 1.29, 42.26], [-6.34, 3.11, 40.82], [-0.62, 6.44, 40.83], [-4.47, 7.16, 40.83], [-2.51, 2.4, 40.83], [-15.0, 4.78, 40.77], [-3.49, 0.73, 40.78], [-6.18, 2.04, 39.41], [-0.79, 7.51, 39.41], [-2.34, 3.46, 39.41], [-4.63, 6.09, 39.41], [-15.01, 0.73, 39.41], [-3.48, 4.78, 39.41], [-6.27, 5.49, 39.41], [-0.7, 4.07, 39.41], [-2.43, 0.02, 39.41], [-4.54, 1.44, 39.41], [-15.01, 4.78, 38.05], [-3.48, 0.73, 38.05], [-0.63, 6.44, 37.99], [-6.34, 3.11, 38.0], [-2.5, 2.4, 38.0], [-4.47, 7.16, 38.0], [-6.06, 7.51, 36.64], [-0.93, 2.08, 36.59], [-2.18, 6.12, 36.56], [-4.73, 3.44, 36.6], [-6.21, 5.34, 36.52], [-0.74, 4.23, 36.57], [-2.38, 0.17, 36.57], [-4.58, 1.28, 36.54], [-6.24, 3.15, 35.02], [-0.54, 6.5, 35.13], [-4.51, 7.14, 35.14], [-2.52, 2.36, 35.14], [-15.0, 4.8, 35.12], [-3.45, 0.68, 35.09], [-6.0, 2.03, 33.65], [-0.71, 7.44, 33.61], [-2.46, 3.45, 33.74], [-4.69, 6.11, 33.72], [-15.13, 0.9, 33.49], [-3.72, 4.64, 33.7], [-6.35, 5.42, 33.5], [-0.84, 4.15, 33.8], [-2.37, 8.0, 33.74], [-4.45, 1.27, 33.66], [-15.2, 4.8, 32.46], [-3.44, 0.4, 32.36], [-0.53, 6.47, 32.13], [-6.07, 2.62, 31.99], [-2.42, 2.36, 32.32], [-4.45, 6.98, 32.21], [-0.52, 2.01, 31.5], [-2.1, 6.15, 30.4], [-0.54, 4.15, 30.88], [-2.66, 0.28, 30.72], [-13.99, 7.24, 53.51], [-12.18, 3.19, 53.51], [-13.96, 5.17, 53.63], [-12.22, 1.13, 53.63], [-13.88, 3.07, 52.21], [-7.92, 6.57, 52.24], [-12.29, 7.12, 52.21], [-10.57, 2.52, 52.24], [-7.08, 4.76, 52.07], [-11.41, 0.71, 52.07], [-13.95, 2.04, 50.74], [-8.49, 7.52, 50.85], [-10.0, 3.48, 50.85], [-12.22, 6.08, 50.74], [-7.44, 0.79, 50.61], [-11.06, 4.83, 50.62], [-13.83, 5.4, 50.67], [-8.32, 4.06, 50.94], [-10.17, 0.01, 50.94], [-12.34, 1.35, 50.67], [-7.33, 4.77, 49.41], [-11.16, 0.73, 49.41], [-8.35, 6.41, 49.44], [-14.08, 3.1, 49.33], [-10.14, 2.36, 49.44], [-12.09, 7.15, 49.33], [-13.71, 7.5, 47.96], [-8.61, 2.06, 47.95], [-9.87, 6.11, 47.95], [-12.46, 3.45, 47.95], [-13.91, 5.34, 47.95], [-8.42, 4.23, 47.95], [-10.07, 0.18, 47.95], [-12.26, 1.29, 47.95], [-14.02, 3.11, 46.52], [-8.3, 6.44, 46.52], [-12.15, 7.16, 46.52], [-10.19, 2.4, 46.53], [-7.32, 4.78, 46.47], [-11.17, 0.73, 46.47], [-13.86, 2.04, 45.1], [-8.47, 7.51, 45.1], [-10.02, 3.46, 45.11], [-12.31, 6.09, 45.11], [-7.33, 0.73, 45.1], [-11.16, 4.78, 45.11], [-13.95, 5.49, 45.1], [-8.38, 4.07, 45.11], [-10.11, 0.02, 45.11], [-12.22, 1.44, 45.11], [-7.32, 4.78, 43.74], [-11.16, 0.73, 43.74], [-8.31, 6.44, 43.69], [-14.02, 3.11, 43.69], [-10.18, 2.4, 43.69], [-12.15, 7.16, 43.7], [-13.71, 7.5, 42.26], [-8.61, 2.06, 42.26], [-9.87, 6.11, 42.26], [-12.46, 3.45, 42.26], [-13.91, 5.34, 42.26], [-8.42, 4.23, 42.26], [-10.07, 0.18, 42.26], [-12.26, 1.29, 42.26], [-14.02, 3.11, 40.82], [-8.3, 6.44, 40.83], [-12.15, 7.16, 40.83], [-10.19, 2.4, 40.83], [-7.32, 4.78, 40.77], [-11.17, 0.73, 40.78], [-13.86, 2.04, 39.41], [-8.47, 7.51, 39.41], [-10.02, 3.46, 39.41], [-12.31, 6.09, 39.41], [-7.33, 0.73, 39.41], [-11.16, 4.78, 39.41], [-13.95, 5.49, 39.41], [-8.38, 4.07, 39.41], [-10.11, 0.02, 39.41], [-12.22, 1.44, 39.41], [-7.32, 4.78, 38.05], [-11.16, 0.73, 38.05], [-8.31, 6.44, 37.99], [-14.02, 3.11, 38.0], [-10.18, 2.4, 38.0], [-12.15, 7.16, 38.0], [-13.77, 7.52, 36.67], [-8.62, 2.07, 36.59], [-9.86, 6.13, 36.54], [-12.43, 3.49, 36.62], [-13.91, 5.36, 36.57], [-8.39, 4.22, 36.54], [-10.09, 0.18, 36.57], [-12.29, 1.32, 36.6], [-14.04, 3.14, 35.15], [-8.22, 6.52, 35.1], [-12.28, 7.26, 35.12], [-10.26, 2.43, 35.22], [-7.28, 4.75, 35.09], [-11.24, 0.77, 35.16], [-13.85, 2.13, 33.72], [-8.5, 7.66, 33.75], [-10.18, 3.51, 33.82], [-12.38, 6.15, 33.73], [-7.49, 1.03, 33.64], [-11.26, 4.83, 33.95], [-14.01, 5.47, 33.67], [-8.52, 4.15, 33.8], [-10.14, 0.12, 33.84], [-12.24, 1.5, 33.7], [-7.89, 5.22, 32.55], [-11.13, 0.78, 32.48], [-8.44, 6.8, 32.24], [-14.18, 3.13, 32.3], [-10.14, 2.45, 32.38], [-12.11, 7.19, 32.31], [-8.13, 2.06, 31.57], [-10.77, 6.43, 30.71], [-7.96, 4.21, 31.1], [-10.65, 0.51, 30.77]], "relaxed_positions_A": [[-6.4, 3.73, 6.85], [-8.96, 2.08, 7.63], [-8.97, 7.06, 7.48], [-6.4, 1.16, 9.22], [-6.41, 6.07, 9.27], [-8.96, 4.01, 10.06], [-8.96, 8.0, 11.51], [-6.4, 2.05, 12.22], [-6.4, 5.27, 12.46], [-8.96, 2.82, 13.95], [-8.96, 6.04, 14.18], [-6.4, 0.15, 14.88], [-6.4, 4.2, 16.3], [-8.96, 1.99, 17.0], [-8.96, 6.86, 17.24], [-6.4, 1.23, 18.73], [-6.4, 6.1, 18.96], [-8.96, 3.89, 19.66], [-8.96, 7.94, 21.08], [-6.4, 2.05, 21.78], [-6.4, 5.27, 22.02], [-8.96, 2.82, 23.51], [-8.96, 6.04, 23.74], [-6.3, 0.13, 24.52], [-6.37, 4.0, 25.92], [-8.96, 2.03, 26.6], [-8.88, 7.01, 26.73], [-6.11, 1.01, 28.66], [-6.44, 6.06, 28.3], [-8.82, 4.29, 28.89], [-1.28, 3.73, 6.85], [-3.84, 2.08, 7.63], [-3.85, 7.06, 7.48], [-1.28, 1.16, 9.22], [-1.29, 6.07, 9.27], [-3.84, 4.01, 10.06], [-3.84, 8.0, 11.51], [-1.28, 2.05, 12.22], [-1.28, 5.27, 12.46], [-3.84, 2.82, 13.95], [-3.84, 6.04, 14.18], [-1.28, 0.15, 14.88], [-1.28, 4.2, 16.3], [-3.84, 1.99, 17.0], [-3.84, 6.86, 17.24], [-1.28, 1.23, 18.73], [-1.28, 6.1, 18.96], [-3.84, 3.89, 19.66], [-3.84, 7.94, 21.08], [-1.28, 2.05, 21.78], [-1.28, 5.27, 22.02], [-3.84, 2.82, 23.51], [-3.84, 6.04, 23.74], [-1.44, 0.11, 24.54], [-1.24, 4.06, 25.88], [-3.95, 1.76, 26.39], [-3.91, 6.58, 26.81], [-1.83, 1.18, 28.54], [-1.12, 6.29, 28.04], [-5.22, 4.65, 31.13], [-11.52, 3.73, 6.85], [-14.08, 2.08, 7.63], [-14.09, 7.06, 7.48], [-11.52, 1.16, 9.22], [-11.53, 6.07, 9.27], [-14.08, 4.01, 10.06], [-14.08, 8.0, 11.51], [-11.52, 2.05, 12.22], [-11.52, 5.27, 12.46], [-14.08, 2.82, 13.95], [-14.08, 6.04, 14.18], [-11.52, 0.15, 14.88], [-11.52, 4.2, 16.3], [-14.08, 1.99, 17.0], [-14.08, 6.86, 17.24], [-11.52, 1.23, 18.73], [-11.52, 6.1, 18.96], [-14.08, 3.89, 19.66], [-14.08, 7.94, 21.08], [-11.52, 2.05, 21.78], [-11.52, 5.27, 22.02], [-14.08, 2.82, 23.51], [-14.08, 6.04, 23.74], [-11.41, 0.12, 24.4], [-11.59, 4.11, 25.87], [-14.12, 2.24, 26.78], [-14.01, 7.23, 26.66], [-11.42, 1.2, 28.65], [-11.55, 6.11, 28.24], [-14.22, 4.41, 29.17], [-6.31, 7.25, 53.51], [-4.51, 3.2, 53.5], [-6.29, 5.18, 53.63], [-4.54, 1.14, 53.63], [-6.2, 3.08, 52.2], [-0.24, 6.58, 52.24], [-4.62, 7.13, 52.21], [-2.9, 2.53, 52.24], [-14.77, 4.77, 52.06], [-3.74, 0.72, 52.06], [-6.27, 2.05, 50.74], [-0.82, 7.53, 50.84], [-2.32, 3.49, 50.84], [-4.55, 6.09, 50.74], [-15.13, 0.8, 50.6], [-3.38, 4.84, 50.61], [-6.16, 5.41, 50.66], [-0.65, 4.07, 50.93], [-2.5, 0.02, 50.93], [-4.67, 1.36, 50.67], [-15.02, 4.78, 49.4], [-3.49, 0.74, 49.41], [-0.68, 6.42, 49.44], [-6.41, 3.11, 49.32], [-2.46, 2.37, 49.44], [-4.41, 7.16, 49.32], [-6.04, 7.51, 47.95], [-0.94, 2.07, 47.95], [-2.2, 6.12, 47.94], [-4.79, 3.46, 47.95], [-6.24, 5.35, 47.95], [-0.75, 4.24, 47.94], [-2.4, 0.19, 47.95], [-4.59, 1.3, 47.95], [-6.35, 3.12, 46.51], [-0.63, 6.45, 46.52], [-4.47, 7.17, 46.51], [-2.51, 2.41, 46.52], [-15.01, 4.79, 46.46], [-3.49, 0.74, 46.46], [-6.19, 2.05, 45.1], [-0.8, 7.52, 45.1], [-2.35, 3.47, 45.1], [-4.63, 6.1, 45.1], [-15.02, 0.74, 45.1], [-3.49, 4.78, 45.1], [-6.28, 5.5, 45.1], [-0.71, 4.08, 45.1], [-2.44, 0.03, 45.1], [-4.55, 1.45, 45.1], [-15.01, 4.79, 43.74], [-3.49, 0.74, 43.74], [-0.63, 6.45, 43.68], [-6.35, 3.12, 43.68], [-2.51, 2.4, 43.69], [-4.48, 7.17, 43.69], [-6.04, 7.51, 42.25], [-0.94, 2.07, 42.25], [-2.2, 6.12, 42.25], [-4.79, 3.46, 42.25], [-6.24, 5.35, 42.25], [-0.75, 4.24, 42.25], [-2.4, 0.19, 42.25], [-4.59, 1.3, 42.25], [-6.35, 3.12, 40.81], [-0.63, 6.45, 40.82], [-4.47, 7.17, 40.82], [-2.51, 2.41, 40.83], [-15.01, 4.79, 40.77], [-3.49, 0.74, 40.77], [-6.19, 2.05, 39.4], [-0.8, 7.52, 39.4], [-2.35, 3.47, 39.41], [-4.63, 6.1, 39.41], [-15.02, 0.74, 39.4], [-3.49, 4.78, 39.41], [-6.28, 5.5, 39.4], [-0.71, 4.08, 39.41], [-2.44, 0.03, 39.41], [-4.55, 1.45, 39.4], [-15.01, 4.79, 38.04], [-3.49, 0.74, 38.04], [-0.63, 6.45, 37.99], [-6.35, 3.12, 37.99], [-2.51, 2.4, 37.99], [-4.48, 7.17, 38.0], [-6.07, 7.52, 36.58], [-0.94, 2.09, 36.56], [-2.19, 6.14, 36.52], [-4.76, 3.46, 36.55], [-6.22, 5.35, 36.52], [-0.75, 4.25, 36.58], [-2.39, 0.19, 36.57], [-4.59, 1.29, 36.54], [-6.25, 3.17, 35.01], [-0.54, 6.52, 35.13], [-4.51, 7.15, 35.13], [-2.54, 2.39, 35.15], [-15.01, 4.81, 35.12], [-3.46, 0.7, 35.08], [-6.06, 1.96, 33.67], [-0.71, 7.47, 33.62], [-2.48, 3.47, 33.73], [-4.7, 6.13, 33.69], [-15.13, 0.9, 33.54], [-3.72, 4.67, 33.76], [-6.36, 5.42, 33.5], [-0.85, 4.16, 33.82], [-2.37, 8.02, 33.74], [-4.44, 1.31, 33.66], [-15.2, 4.8, 32.46], [-3.44, 0.42, 32.36], [-0.52, 6.48, 32.15], [-6.18, 2.5, 32.0], [-2.44, 2.4, 32.31], [-4.45, 7.0, 32.21], [-0.55, 2.01, 31.47], [-2.1, 6.17, 30.45], [-0.55, 4.17, 30.88], [-2.6, 0.31, 30.75], [-13.99, 7.25, 53.51], [-12.19, 3.2, 53.5], [-13.97, 5.18, 53.63], [-12.22, 1.14, 53.63], [-13.88, 3.08, 52.2], [-7.92, 6.58, 52.24], [-12.3, 7.13, 52.21], [-10.58, 2.53, 52.24], [-7.09, 4.77, 52.06], [-11.42, 0.72, 52.06], [-13.96, 2.05, 50.74], [-8.5, 7.53, 50.84], [-10.0, 3.49, 50.84], [-12.23, 6.09, 50.74], [-7.45, 0.8, 50.6], [-11.06, 4.84, 50.61], [-13.84, 5.41, 50.66], [-8.33, 4.07, 50.93], [-10.18, 0.02, 50.93], [-12.35, 1.36, 50.67], [-7.34, 4.78, 49.4], [-11.17, 0.74, 49.41], [-8.36, 6.42, 49.44], [-14.09, 3.11, 49.32], [-10.14, 2.37, 49.44], [-12.09, 7.16, 49.32], [-13.72, 7.51, 47.95], [-8.62, 2.07, 47.95], [-9.88, 6.12, 47.94], [-12.47, 3.46, 47.95], [-13.92, 5.35, 47.95], [-8.43, 4.24, 47.94], [-10.08, 0.19, 47.95], [-12.27, 1.3, 47.95], [-14.03, 3.12, 46.51], [-8.31, 6.45, 46.52], [-12.16, 7.17, 46.51], [-10.19, 2.41, 46.52], [-7.33, 4.79, 46.46], [-11.17, 0.74, 46.46], [-13.87, 2.05, 45.1], [-8.48, 7.52, 45.1], [-10.03, 3.47, 45.1], [-12.31, 6.1, 45.1], [-7.34, 0.74, 45.1], [-11.17, 4.78, 45.1], [-13.96, 5.5, 45.1], [-8.39, 4.08, 45.1], [-10.12, 0.03, 45.1], [-12.23, 1.45, 45.1], [-7.33, 4.79, 43.74], [-11.17, 0.74, 43.74], [-8.32, 6.45, 43.68], [-14.03, 3.12, 43.68], [-10.19, 2.4, 43.69], [-12.16, 7.17, 43.69], [-13.72, 7.51, 42.25], [-8.62, 2.07, 42.25], [-9.88, 6.12, 42.25], [-12.47, 3.46, 42.25], [-13.92, 5.35, 42.25], [-8.43, 4.24, 42.25], [-10.08, 0.19, 42.25], [-12.27, 1.3, 42.25], [-14.03, 3.12, 40.81], [-8.31, 6.45, 40.82], [-12.16, 7.17, 40.82], [-10.19, 2.41, 40.83], [-7.33, 4.79, 40.77], [-11.17, 0.74, 40.77], [-13.87, 2.05, 39.4], [-8.48, 7.52, 39.4], [-10.03, 3.47, 39.41], [-12.31, 6.1, 39.41], [-7.34, 0.74, 39.4], [-11.17, 4.78, 39.41], [-13.96, 5.5, 39.4], [-8.39, 4.08, 39.41], [-10.12, 0.03, 39.41], [-12.23, 1.45, 39.4], [-7.33, 4.79, 38.04], [-11.17, 0.74, 38.04], [-8.32, 6.45, 37.99], [-14.03, 3.12, 37.99], [-10.19, 2.4, 37.99], [-12.16, 7.17, 38.0], [-13.76, 7.52, 36.64], [-8.62, 2.07, 36.55], [-9.87, 6.11, 36.52], [-12.43, 3.49, 36.59], [-13.91, 5.36, 36.57], [-8.41, 4.22, 36.55], [-10.09, 0.18, 36.58], [-12.3, 1.33, 36.6], [-14.05, 3.15, 35.16], [-8.27, 6.46, 35.12], [-12.26, 7.26, 35.13], [-10.27, 2.45, 35.21], [-7.3, 4.75, 35.08], [-11.23, 0.78, 35.15], [-13.86, 2.14, 33.72], [-8.47, 7.67, 33.8], [-10.2, 3.53, 33.8], [-12.39, 6.16, 33.73], [-7.32, 0.84, 34.13], [-11.28, 4.85, 34.05], [-14.01, 5.48, 33.68], [-8.55, 4.16, 33.8], [-10.11, 0.16, 33.84], [-12.26, 1.49, 33.73], [-7.9, 5.23, 32.54], [-11.13, 0.8, 32.49], [-8.4, 6.85, 32.28], [-14.2, 3.14, 32.31], [-10.27, 2.53, 32.33], [-12.1, 7.21, 32.32], [-8.28, 2.07, 31.4], [-10.71, 6.43, 30.74], [-7.97, 4.25, 31.09], [-10.62, 0.51, 30.78]], "largest_force_eV_per_A": 0.057}, "notes_on_the_results": {"warnings": ["Bi₂Al₄O₉'s bare levels, and so the dipole, are those of its partly filled plane, and may be far from a real surface's. So may the line-up, where the crystals hardly bond.", "The joined cell has next to no gap in r²SCAN, so the offsets depend on how the states there are filled.", "The joined cell has rearranged, moving an atom of Sr in Sr₂Si by 2.5 Å, and another search could end elsewhere.", "The crystals have begun to react or mix, and the values include that. These atoms have lost at least half of their shortest bonds to their own crystal, and are bonded to the other: 1 Sr of Sr₂Si (from Si to O) and 1 O of Bi₂Al₄O₉ (from Al to Sr)."]}, "run_times": ["structure search with the learned potential PET-MAD and D3 (330 atoms): 1,179 s on 16 vCPUs (Intel Xeon).", "r²SCAN+rVV10 potentials and edges of a bulk crystal in our DFT code, 2 runs (12 to 30 atoms): 6 to 7 s each on 16 vCPUs (AMD EPYC).", "HSE06 band edges of a bulk crystal in our DFT code (12 atoms): 10 s on 16 vCPUs (AMD EPYC).", "HSE06 band edges of a bulk crystal in our DFT code (30 atoms): 16 s on 60 vCPUs (AMD EPYC).", "r²SCAN+rVV10 relaxation of a slab in our DFT code, 3 runs (90 to 330 atoms): 116 to 2,078 s each on 16 vCPUs (Intel Xeon).", "r²SCAN+rVV10 single point of a slab in our DFT code (330 atoms): 417 s on 60 vCPUs (Intel Xeon).", "r²SCAN+rVV10 single point of a slab in our DFT code, 2 runs (90 to 240 atoms): 85 to 326 s each on 16 vCPUs (AMD EPYC, Intel Xeon)."]}